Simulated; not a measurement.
{"formula": "Ca2AuIn7", "space_group": "P-4m2", "property": "Bader charges", "method": {"name": "r²SCAN, with Bader's analysis of the density", "program": "our DFT code", "known_error": "In our tests on over 100 crystals, our DFT code's and VASP's mean charges of an element differed by 0.01 e in the median, and by about 0.3 e at most, in perchlorates, where our DFT code's match a calculation with all the electrons."}, "notes": ["Sites are numbered by element in the order of the structure's list, and are given only where an element's atoms differ by 0.05 e or more.", "A Bader charge is not an oxidation state: in a salt it's usually smaller, and in an alloy it also counts how the atoms share the space.", "Our own script averages the atoms' charges, and gives any maximum of the density on a bond between two like atoms of a non-metal or metalloid to those atoms.", "Electrons between the atoms, as in an electride, count as an atom's unless the density has a maximum there.", "The values leave out spin–orbit coupling."], "values": {"mean_charges_e": {"Ca": 1.43, "Au": -1.09, "In": -0.25}, "charges_of_unlike_sites_e": {"In1": -0.05, "In2": -0.09, "In3": -0.1, "In4": -0.49, "In5": -0.27}, "mean_basin_volumes_Å3": {"Ca": 17.1, "Au": 29.5, "In": 29.0}}, "structure": {"cell": {"a": 4.633, "c": 12.443}, "sites": [["Ca", "2g", 0, 0.5, 0.2192], ["Au", "1a", 0, 0, 0], ["In", "1b", 0.5, 0.5, 0], ["In", "1c", 0.5, 0.5, 0.5], ["In", "1d", 0, 0, 0.5], ["In", "2g", 0, 0.5, 0.6456], ["In", "2g", 0, 0.5, 0.8671]], "relaxed_in": "r²SCAN", "starting_structure": "a guess, made by putting other elements into a known structure and scaling its cell"}, "ground_state": {"method": "r²SCAN", "program": "our DFT code", "energy_above_hull_meV_per_atom": 93, "magnetic_order": "none"}, "notes_on_the_results": {"notes": ["The remaining notes are on the crystal's structure and ground state.", "Another structure of this formula, one built by analogy with a form of Ca₂AuGa₇, in space group P4mm, lies 45 meV per atom below the crystal."]}, "run_times": {"this_property": ["Our DFT code, r²SCAN single point with Bader charges (10 atoms, 324 k-points): 51 s on 4 vCPUs (AMD EPYC)."]}}